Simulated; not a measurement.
{"material": "Pnna SnWO₄(100) on Pnma Mg₂SiO₄(100)", "family": "junctions of semiconductors and insulators", "design": {"substrate": "Mg2SiO4", "film": "SnWO4", "fit": 1}, "method": "One abrupt interface between two stoichiometric slabs in vacuum, at 0 K, with the film strained to the substrate. Indices are on the axes of each space group's standard setting. Each crystal was relaxed beforehand in r²SCAN+rVV10 in VASP. The learned potential PET-MAD ranked its faces and endings, and with D3 chose the arrangement, and but for magnetic metals and some other magnets set the film's thinning and inner displacements and each slab's far face, which DFT holds as they are. r²SCAN+rVV10 in our DFT code (PAW, 480 eV, dipole correction) relaxed up to 6 Å on each side of the interface, and the same atoms of each slab alone, for up to three pairs of endings. The values are those of the pair with the highest work of separation less the cost of its two cuts, which is the potential's less what the bare slabs gain in DFT. Band edges are those of the unstrained bulk crystals in HSE06, plus any spin–orbit shift from r²SCAN in VASP, lined up by the atoms' potentials in each slab's middle, and followed to the interface along any field there.", "check_against_measurements": {"summary": "The valence offsets were compared with published measurements on 103 pairs, whatever face was measured, and the conduction offsets on 40, many of them derived from measured gaps. They were 0.91 and 0.93 eV off (root mean square). Half of the valence offsets were within 0.38 eV, but 19 missed by over 1 eV, and the worst by 3.9 eV. Sorted afterwards, those with a face that is said to be made neutral by a partly filled plane, or with a warning of a field, did no better than predicting no change, and those with a gap of over 6 eV were about 1.2 eV off. The work and the dipole are unchecked. About a fifth of the library was added after this comparison: most of its magnets, ordered alloys and semimetals, every crystal of over 24 atoms, and those with Pr, Nd or a noble gas.", "properties": {"valence offset": {"bar": "missed, with a mean error in a change of 0.92 eV, against a bar of 0.35 and 1.76 for predicting no change", "least_change_taken_as_resolved": "0.95 eV"}, "conduction offset": {"bar": "missed, with a mean error in a change of 0.70 eV, against a bar of 0.35 and 1.42 for predicting no change", "least_change_taken_as_resolved": "0.95 eV"}}}, "warnings": ["Only those faces of Mg₂SiO₄ that have small cells were tried, so it may have one of lower energy.", "Nothing tests how far the two crystals would react in time, or whether this interface could be grown. Other faces, endings or oxygen contents can give very different values."], "caution": "Some of these results are doubtful; see the notes after them.", "substrate": {"formula": "Mg2SiO4", "space_group": "Pnma", "lattice_lengths_A": [10.116, 5.941, 4.739], "face": "(100)", "cells_in_the_ending": 1, "outer_planes_before_relaxing": "Mg, O₂ at 0.6 Å, SiO at 1.3 Å, O at 1.7 Å", "on_the_relaxed_bare_face": "each element's outermost atom lies at a depth of 0.0 Å for Mg, 0.2 Å for O and 0.9 Å for Si", "hse06_gap_eV": 6.78, "r2scan_rvv10_gap_without_spin_orbit_coupling_eV": 5.67, "spin_orbit_coupling_included": false, "bare_ionisation_energy_eV": 6.58, "bare_electron_affinity_eV": -0.2}, "film": {"formula": "SnWO4", "space_group": "Pnna", "lattice_lengths_A": [5.564, 11.667, 4.98], "face": "(100)", "cells_in_the_ending": 1, "outer_planes_before_relaxing": "O₄, W at 0.3 Å, Sn₂ at 0.8 Å, WO₂ at 1.5 Å", "on_the_relaxed_bare_face": "each element's outermost atom lies at a depth of 0.0 Å for O, 1.3 Å for W and 1.3 Å for Sn", "note": "The lattice lengths are the unstrained crystal's, and the bare levels the strained film's.", "hse06_gap_eV": 1.78, "r2scan_rvv10_gap_without_spin_orbit_coupling_eV": 1.25, "spin_orbit_coupling_included": true, "bare_ionisation_energy_eV": 6.67, "bare_electron_affinity_eV": 4.9}, "fit": "1 cell of SnWO₄(100) on 2 of Mg₂SiO₄(100), with [001] along [001], in 56.3 Å² and 208 atoms; the film is strained by +1.8% and −4.8% in the plane and +1.7% along its normal", "values": {"valence_offset_eV": 1.45, "conduction_offset_eV": -3.56, "work_of_separation_J_per_m2": 1.0, "shortest_distance_across_A": 1.93, "interface_dipole_eV": 1.54, "alignment": "straddling (type I), with the lower conduction edge in SnWO₄ and the higher valence edge in SnWO₄"}, "standard_errors": {}, "definitions": {"valence_offset_eV": "The film's valence edge less the substrate's.", "conduction_offset_eV": "The film's conduction edge less the substrate's.", "work_of_separation_J_per_m2": "The energy to part the interface into two relaxed slabs, with the film still strained.", "shortest_distance_across_A": "The shortest distance between an atom of the substrate and one of the film.", "interface_dipole_eV": "How far joining raises the film's levels against the substrate's, from where a common vacuum level puts them."}, "search": ["the learned potential PET-MAD, with D3's dispersion, relaxed 32 placings, and has a work of separation of 1.06 J/m² for this one", "Mg₂SiO₄ ends, before relaxing and in one cell of its face, in Mg, O₂ at 0.6 Å, SiO at 1.3 Å, O at 1.7 Å", "SnWO₄ ends, before relaxing and in one cell of its face, in O₄, W at 0.3 Å, Sn₂ at 0.8 Å, WO₂ at 1.5 Å"], "other_endings": [], "bonding": "shortest distance across 1.93 Å (O–Mg, the film's atom first); contacts within 1.17 times their covalent radii and 0.7 Å of both atoms' shortest: O–Mg 3.6 per nm² at 1.93–1.95 Å, Sn–O 1.8 per nm² at 2.21 Å", "structure": {"cell_A": [[4.739, 0.0, 0.0], [0.0, 11.882, 0.0], [0.0, 0.0, 57.6]], "symbols": "Mg O O Si O O Mg Mg O O Si O O Mg Mg O O Si O O Mg Mg O O Si O O Mg Mg O O Si O O Mg Mg O O Si O O Mg Mg O O Si O O Mg Mg O O Si O O Mg Mg O O Si O O Mg Mg O O Si O O Mg Mg O O Si O O Mg Mg O O Si O O Mg Mg O O Si O O Mg Mg O O Si O O Mg Mg O O Si O O Mg Mg O O Si O O Mg O O O O W Sn Sn W O O O O O O O O W Sn Sn W O O O O O O O O W Sn Sn W O O O O O O O O W Sn Sn W O O O O O O O O W Sn Sn W O O O O O O O O W Sn Sn W O O O O O O O O W Sn Sn W O O O O O O O O W Sn Sn W O O O O", "substrate_atoms": 112, "positions_from_the_learned_potential_A": [[2.18, 4.46, 7.07], [1.32, 0.15, 7.28], [1.33, 2.82, 7.28], [1.98, 1.49, 7.95], [3.56, 1.49, 8.11], [3.47, 4.46, 8.46], [4.7, 2.93, 8.94], [4.7, 0.05, 8.94], [1.27, 1.49, 9.47], [1.12, 4.46, 9.86], [2.72, 4.46, 9.96], [3.43, 5.75, 10.65], [3.43, 3.16, 10.65], [2.39, 1.49, 11.19], [0.05, 4.46, 11.76], [1.06, 0.19, 12.37], [1.06, 2.78, 12.37], [0.35, 1.49, 13.07], [3.47, 1.49, 13.1], [3.69, 4.46, 13.47], [2.37, 2.97, 14.02], [2.37, 0.0, 14.02], [1.05, 1.49, 14.57], [1.27, 4.46, 14.95], [4.39, 4.46, 14.97], [3.68, 5.75, 15.68], [3.68, 3.16, 15.68], [4.7, 1.49, 16.29], [2.33, 4.46, 16.82], [1.31, 0.19, 17.43], [1.31, 2.78, 17.43], [2.02, 1.49, 18.13], [3.64, 1.49, 18.15], [3.42, 4.46, 18.53], [0.0, 2.97, 19.08], [0.0, 0.0, 19.08], [1.32, 1.49, 19.63], [1.1, 4.46, 20.01], [2.72, 4.46, 20.03], [3.43, 5.75, 20.74], [3.43, 3.16, 20.74], [2.4, 1.47, 21.36], [0.02, 4.46, 21.92], [1.04, 0.22, 22.47], [1.04, 2.78, 22.43], [0.32, 1.5, 23.17], [3.45, 1.53, 23.24], [3.73, 4.34, 23.75], [2.28, 3.05, 24.05], [2.33, 0.0, 24.2], [1.05, 1.56, 24.67], [1.32, 4.49, 25.0], [4.47, 4.51, 25.23], [3.77, 5.85, 25.78], [4.04, 3.31, 26.29], [4.67, 1.44, 26.28], [2.18, 10.4, 7.07], [1.32, 6.09, 7.28], [1.33, 8.76, 7.28], [1.98, 7.43, 7.95], [3.56, 7.43, 8.11], [3.47, 10.4, 8.46], [4.7, 8.87, 8.94], [4.7, 5.99, 8.94], [1.27, 7.43, 9.47], [1.12, 10.4, 9.86], [2.72, 10.4, 9.96], [3.43, 11.69, 10.65], [3.43, 9.1, 10.65], [2.39, 7.43, 11.19], [0.05, 10.4, 11.76], [1.06, 6.13, 12.37], [1.06, 8.72, 12.37], [0.35, 7.43, 13.07], [3.47, 7.43, 13.1], [3.69, 10.4, 13.47], [2.37, 8.91, 14.02], [2.37, 5.94, 14.02], [1.05, 7.43, 14.57], [1.27, 10.4, 14.95], [4.39, 10.4, 14.97], [3.68, 11.69, 15.68], [3.68, 9.1, 15.68], [4.7, 7.43, 16.29], [2.33, 10.4, 16.82], [1.31, 6.13, 17.43], [1.31, 8.72, 17.43], [2.02, 7.43, 18.13], [3.64, 7.43, 18.15], [3.42, 10.4, 18.53], [0.0, 8.91, 19.08], [0.0, 5.94, 19.08], [1.32, 7.43, 19.63], [1.1, 10.4, 20.01], [2.72, 10.4, 20.03], [3.43, 11.69, 20.74], [3.43, 9.1, 20.74], [2.43, 7.43, 21.36], [0.03, 10.4, 21.93], [1.09, 6.11, 22.45], [1.08, 8.71, 22.42], [0.39, 7.42, 23.14], [3.52, 7.4, 23.2], [3.62, 10.44, 23.58], [2.35, 8.98, 24.16], [2.43, 5.94, 24.21], [1.14, 7.44, 24.61], [1.19, 10.43, 24.95], [4.34, 10.44, 25.1], [3.7, 11.78, 25.76], [3.71, 9.08, 25.73], [4.65, 7.49, 26.09], [0.0, 3.46, 49.93], [3.34, 1.01, 50.53], [0.45, 8.61, 49.14], [2.79, 7.48, 49.81], [3.92, 2.02, 49.27], [1.31, 4.77, 48.74], [1.57, 10.38, 49.27], [3.77, 7.76, 48.44], [0.26, 1.0, 48.26], [2.52, 2.55, 48.25], [4.46, 6.06, 48.12], [2.95, 9.56, 48.01], [0.52, 3.47, 47.08], [2.25, 0.18, 46.97], [0.01, 8.32, 46.5], [2.45, 7.25, 46.9], [1.43, 1.75, 46.63], [3.87, 4.7, 45.94], [3.7, 10.55, 46.2], [1.37, 7.7, 45.54], [0.21, 1.23, 45.44], [2.59, 2.44, 45.43], [0.71, 5.98, 45.21], [2.17, 9.45, 45.19], [4.54, 3.5, 44.14], [3.0, 0.12, 44.12], [0.25, 8.33, 43.9], [2.59, 7.18, 43.91], [3.76, 1.77, 43.81], [1.31, 4.69, 43.14], [1.5, 10.61, 43.35], [3.79, 7.71, 42.67], [0.23, 1.23, 42.57], [2.56, 2.39, 42.59], [4.55, 6.06, 42.37], [3.01, 9.45, 42.35], [0.64, 3.5, 41.31], [2.19, 0.12, 41.29], [0.2, 8.33, 41.07], [2.6, 7.18, 41.09], [1.42, 1.77, 40.98], [3.86, 4.69, 40.31], [3.69, 10.62, 40.52], [1.4, 7.71, 39.84], [0.21, 1.23, 39.75], [2.62, 2.39, 39.76], [0.63, 6.06, 39.54], [2.17, 9.45, 39.52], [4.54, 3.5, 38.48], [3.0, 0.12, 38.46], [0.25, 8.33, 38.24], [2.59, 7.18, 38.25], [3.76, 1.77, 38.15], [1.31, 4.69, 37.48], [1.5, 10.61, 37.69], [3.79, 7.71, 37.01], [0.23, 1.23, 36.92], [2.56, 2.39, 36.93], [4.55, 6.06, 36.71], [3.01, 9.45, 36.7], [0.64, 3.5, 35.65], [2.19, 0.12, 35.63], [0.2, 8.33, 35.41], [2.6, 7.18, 35.43], [1.42, 1.77, 35.32], [3.86, 4.69, 34.65], [3.69, 10.62, 34.86], [1.4, 7.71, 34.19], [0.21, 1.23, 34.09], [2.62, 2.39, 34.11], [0.63, 6.06, 33.88], [2.17, 9.45, 33.87], [4.52, 3.51, 32.73], [3.06, 0.05, 32.78], [0.17, 8.43, 32.65], [2.56, 7.13, 32.58], [3.72, 1.77, 32.46], [1.31, 4.57, 31.67], [1.45, 10.67, 32.12], [3.8, 7.7, 31.43], [0.05, 1.31, 31.08], [2.36, 2.36, 31.43], [4.69, 6.2, 31.06], [2.77, 9.35, 30.91], [0.66, 3.53, 29.72], [2.05, 0.05, 30.03], [0.19, 8.65, 29.94], [2.73, 6.99, 29.76], [1.44, 1.76, 29.55], [3.78, 4.24, 28.36], [3.7, 10.79, 29.37], [1.6, 8.12, 28.97], [0.55, 1.28, 28.11], [2.94, 2.34, 28.77], [0.92, 7.15, 27.68], [2.35, 9.52, 28.19]], "relaxed_positions_A": [[2.18, 4.46, 7.07], [1.32, 0.15, 7.28], [1.33, 2.82, 7.28], [1.98, 1.49, 7.95], [3.56, 1.49, 8.11], [3.47, 4.46, 8.46], [4.7, 2.93, 8.94], [4.7, 0.05, 8.94], [1.27, 1.49, 9.47], [1.12, 4.46, 9.86], [2.72, 4.46, 9.96], [3.43, 5.75, 10.65], [3.43, 3.16, 10.65], [2.39, 1.49, 11.19], [0.05, 4.46, 11.76], [1.06, 0.19, 12.37], [1.06, 2.78, 12.37], [0.35, 1.49, 13.07], [3.47, 1.49, 13.1], [3.69, 4.46, 13.47], [2.37, 2.97, 14.02], [2.37, 0.0, 14.02], [1.05, 1.49, 14.57], [1.27, 4.46, 14.95], [4.39, 4.46, 14.97], [3.68, 5.75, 15.68], [3.68, 3.16, 15.68], [4.7, 1.49, 16.29], [2.33, 4.46, 16.82], [1.31, 0.19, 17.43], [1.31, 2.78, 17.43], [2.02, 1.49, 18.13], [3.64, 1.49, 18.15], [3.42, 4.46, 18.53], [0.0, 2.97, 19.08], [0.0, 0.0, 19.08], [1.32, 1.49, 19.63], [1.1, 4.46, 20.01], [2.72, 4.46, 20.03], [3.43, 5.75, 20.74], [3.43, 3.16, 20.74], [2.4, 1.47, 21.34], [0.03, 4.46, 21.9], [1.04, 0.21, 22.49], [1.04, 2.78, 22.44], [0.32, 1.5, 23.17], [3.45, 1.52, 23.25], [3.74, 4.33, 23.78], [2.28, 3.04, 24.03], [2.32, -0.01, 24.2], [1.05, 1.56, 24.67], [1.33, 4.48, 25.03], [4.49, 4.5, 25.24], [3.78, 5.83, 25.82], [4.07, 3.31, 26.34], [4.69, 1.43, 26.28], [2.18, 10.4, 7.07], [1.32, 6.09, 7.28], [1.33, 8.76, 7.28], [1.98, 7.43, 7.95], [3.56, 7.43, 8.11], [3.47, 10.4, 8.46], [4.7, 8.87, 8.94], [4.7, 5.99, 8.94], [1.27, 7.43, 9.47], [1.12, 10.4, 9.86], [2.72, 10.4, 9.96], [3.43, 11.69, 10.65], [3.43, 9.1, 10.65], [2.39, 7.43, 11.19], [0.05, 10.4, 11.76], [1.06, 6.13, 12.37], [1.06, 8.72, 12.37], [0.35, 7.43, 13.07], [3.47, 7.43, 13.1], [3.69, 10.4, 13.47], [2.37, 8.91, 14.02], [2.37, 5.94, 14.02], [1.05, 7.43, 14.57], [1.27, 10.4, 14.95], [4.39, 10.4, 14.97], [3.68, 11.69, 15.68], [3.68, 9.1, 15.68], [4.7, 7.43, 16.29], [2.33, 10.4, 16.82], [1.31, 6.13, 17.43], [1.31, 8.72, 17.43], [2.02, 7.43, 18.13], [3.64, 7.43, 18.15], [3.42, 10.4, 18.53], [0.0, 8.91, 19.08], [0.0, 5.94, 19.08], [1.32, 7.43, 19.63], [1.1, 10.4, 20.01], [2.72, 10.4, 20.03], [3.43, 11.69, 20.74], [3.43, 9.1, 20.74], [2.43, 7.43, 21.34], [0.02, 10.39, 21.92], [1.09, 6.09, 22.47], [1.08, 8.71, 22.44], [0.39, 7.41, 23.15], [3.52, 7.4, 23.22], [3.62, 10.44, 23.6], [2.35, 8.98, 24.17], [2.43, 5.93, 24.21], [1.14, 7.43, 24.63], [1.19, 10.43, 24.97], [4.34, 10.43, 25.12], [3.69, 11.77, 25.79], [3.71, 9.08, 25.76], [4.65, 7.49, 26.09], [0.0, 3.5, 49.93], [3.34, 1.05, 50.53], [0.45, 8.65, 49.14], [2.78, 7.52, 49.81], [3.92, 2.05, 49.27], [1.31, 4.81, 48.74], [1.56, 10.42, 49.27], [3.77, 7.79, 48.44], [0.26, 1.04, 48.26], [2.52, 2.59, 48.25], [4.46, 6.1, 48.12], [2.95, 9.6, 48.01], [0.52, 3.5, 47.08], [2.25, 0.22, 46.97], [0.0, 8.36, 46.5], [2.45, 7.29, 46.9], [1.43, 1.79, 46.63], [3.87, 4.74, 45.94], [3.7, 10.58, 46.2], [1.37, 7.74, 45.54], [0.2, 1.27, 45.44], [2.59, 2.48, 45.43], [0.71, 6.02, 45.22], [2.16, 9.49, 45.19], [4.54, 3.54, 44.14], [3.0, 0.15, 44.12], [0.25, 8.36, 43.9], [2.59, 7.22, 43.91], [3.76, 1.8, 43.81], [1.31, 4.72, 43.14], [1.49, 10.65, 43.35], [3.79, 7.75, 42.67], [0.22, 1.27, 42.57], [2.56, 2.42, 42.59], [4.55, 6.09, 42.37], [3.01, 9.49, 42.35], [0.63, 3.54, 41.31], [2.19, 0.16, 41.29], [0.2, 8.37, 41.07], [2.59, 7.22, 41.09], [1.42, 1.81, 40.98], [3.86, 4.72, 40.31], [3.69, 10.65, 40.52], [1.39, 7.75, 39.84], [0.21, 1.27, 39.75], [2.62, 2.43, 39.76], [0.63, 6.1, 39.54], [2.17, 9.49, 39.52], [4.54, 3.54, 38.48], [3.0, 0.15, 38.46], [0.25, 8.36, 38.24], [2.59, 7.22, 38.26], [3.76, 1.8, 38.15], [1.31, 4.72, 37.48], [1.49, 10.65, 37.69], [3.79, 7.75, 37.02], [0.22, 1.27, 36.92], [2.56, 2.42, 36.93], [4.55, 6.09, 36.71], [3.01, 9.49, 36.7], [0.63, 3.54, 35.65], [2.19, 0.16, 35.63], [0.2, 8.37, 35.41], [2.59, 7.22, 35.43], [1.42, 1.81, 35.32], [3.86, 4.72, 34.66], [3.69, 10.65, 34.86], [1.39, 7.75, 34.19], [0.21, 1.27, 34.09], [2.62, 2.43, 34.11], [0.63, 6.1, 33.88], [2.17, 9.49, 33.87], [4.52, 3.55, 32.74], [3.05, 0.09, 32.8], [0.16, 8.47, 32.66], [2.55, 7.16, 32.58], [3.73, 1.8, 32.47], [1.31, 4.61, 31.67], [1.46, 10.71, 32.09], [3.8, 7.74, 31.43], [0.06, 1.33, 31.09], [2.37, 2.4, 31.44], [4.7, 6.23, 31.07], [2.77, 9.39, 30.91], [0.66, 3.55, 29.74], [2.06, 0.08, 30.06], [0.2, 8.69, 29.97], [2.75, 7.04, 29.76], [1.44, 1.79, 29.57], [3.77, 4.26, 28.31], [3.68, 10.84, 29.32], [1.61, 8.17, 28.98], [0.57, 1.29, 28.12], [2.94, 2.37, 28.79], [0.91, 7.18, 27.71], [2.32, 9.59, 28.2]], "largest_force_eV_per_A": 0.042}, "notes_on_the_results": {"warnings": ["The joined cell has rearranged, moving an atom of O in SnWO₄ by 1.2 Å, and another search could end elsewhere.", "Alone, the slab of SnWO₄ has rearranged, moving an atom of O by 1.2 Å, much as in the joined cell. Its bare levels are that slab's, and the work is measured against it."]}, "run_times": ["structure search with the learned potential PET-MAD and D3 (208 atoms): 761 s on 16 vCPUs (AMD EPYC).", "r²SCAN+rVV10 potentials and edges of a bulk crystal in our DFT code, 2 runs (24 to 28 atoms): 7 to 9 s each on 16 vCPUs (AMD EPYC, Intel Xeon).", "HSE06 band edges of a bulk crystal in our DFT code (28 atoms): 14 s on 16 vCPUs (Intel Xeon).", "HSE06 band edges of a bulk crystal in our DFT code (24 atoms): 11 s on 60 vCPUs (AMD EPYC).", "r²SCAN+rVV10 relaxation of a slab in our DFT code, 3 runs (96 to 208 atoms): 98 to 1,058 s each on 16 vCPUs (AMD EPYC).", "r²SCAN+rVV10 single point of a slab in our DFT code, 3 runs (96 to 208 atoms): 54 to 222 s each on 16 vCPUs (AMD EPYC, Intel Xeon)."]}